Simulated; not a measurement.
{"formula": "ScCu2", "space_group": "I4/mmm", "property": "Bader charges", "method": {"name": "r²SCAN, with Bader's analysis of the density", "program": "our DFT code", "known_error": "In our tests on over 100 crystals, our DFT code's and VASP's mean charges of an element differed by 0.01 e in the median, and by about 0.3 e at most, in perchlorates, where our DFT code's match a calculation with all the electrons."}, "notes": ["A Bader charge is not an oxidation state: in a salt it's usually smaller, and in an alloy it also counts how the atoms share the space.", "Our own script averages the atoms' charges, and gives any maximum of the density on a bond between two like atoms of a non-metal or metalloid to those atoms.", "Electrons between the atoms, as in an electride, count as an atom's unless the density has a maximum there."], "caution": "The crystal's structure or ground state is in some doubt; see the notes after the results.", "values": {"mean_charges_e": {"Sc": 1.51, "Cu": -0.76}, "mean_basin_volumes_Å3": {"Sc": 10.7, "Cu": 16.9}}, "structure": {"cell": {"a": 3.269, "c": 8.327}, "sites": [["Sc", "2a", 0, 0, 0], ["Cu", "4e", 0, 0, 0.3253]], "relaxed_in": "r²SCAN", "starting_structure": "a guess, made by putting other elements into another crystal's structure, and relaxing or resizing it with learned potentials"}, "ground_state": {"method": "r²SCAN", "program": "our DFT code", "energy_above_hull_meV_per_atom": 0, "magnetic_order": "none"}, "notes_on_the_results": {"notes": ["The remaining notes are on the crystal's structure and ground state.", "The crystal's relaxation began in space group Cmcm with 6 atoms in the primitive cell, and ended within 0.03 Å of the higher symmetry of space group I4/mmm.", "Learned potentials relaxed some other structures of this formula and put them higher, and DFT didn't calculate them, so one may still be lower."]}, "run_times": {"this_property": ["Our DFT code, r²SCAN single point with Bader charges (3 atoms, 4,800 k-points): 14 s on 4 vCPUs (AMD EPYC)."]}}